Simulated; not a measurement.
{"series": "Adsorption of the hydrides of Si, P, S and Cl on Ge(111), with one Cl on each top Ge atom", "what_changes": "the element", "about": "These values are gathered from the members' own records, and the series may have further members that aren't given here. A pair of members is compared in the methods that have both. The methods disagree on it if two put it in opposite orders, each by more than any stated margin, and it's otherwise too close to tell if one is within that margin. Signs are counted likewise. A percentage is null where the mean size is within the margin. Agreement between methods doesn't show that they're right.", "quantities": [{"quantity": "adsorption energy, in eV", "methods_and_checks": ["Plane-wave PAW DFT, with one adsorbate in a periodic slab's cell. A learned potential proposed the poses, r²SCAN+rVV10 relaxed the best, and the other functionals took its lowest structure, which they relaxed again on metals and left as it was elsewhere, so another form may be lower in them. Each value is for the lowest structure found in which the adsorbate stays whole, counted from the clean slab and the free adsorbate, and is negative for binding. A member that reacted in every start, or in effect in its lowest structure, is missing. Reactions weren't searched for and no barrier was calculated, so a member with no remark on a lower product may be only metastable too. Members can also differ in their cell, as each one's coverage shows, and unlike surfaces in their slab's thickness and in how fully they're ended."], "members": [{"member": "SiH4", "note": "0.8 per nm²; no bond to the surface; its class is unchecked against measurements", "r²SCAN+rVV10": -0.14, "rev-vdW-DF2": -0.14, "RPBE-D3": -0.15, "HSE06-D3": -0.18, "ωB97M-V": -0.15}, {"member": "PH3", "note": "0.8 per nm²; no bond to the surface; its class is unchecked against measurements", "r²SCAN+rVV10": -0.14, "rev-vdW-DF2": -0.14, "RPBE-D3": -0.15, "HSE06-D3": -0.17, "ωB97M-V": -0.15}, {"member": "H2S", "note": "0.8 per nm²; no bond to the surface; its class is unchecked against measurements", "r²SCAN+rVV10": -0.15, "rev-vdW-DF2": -0.14, "RPBE-D3": -0.16, "HSE06-D3": -0.17, "ωB97M-V": -0.15}, {"member": "HCl", "note": "0.8 per nm²; no bond to the surface; its class is unchecked against measurements", "r²SCAN+rVV10": -0.16, "rev-vdW-DF2": -0.14, "RPBE-D3": -0.16, "HSE06-D3": -0.16, "ωB97M-V": -0.15}], "agreement": {"margin": 0.05, "all methods": {"on_each_member's_sign": {"agree": 4, "disagree": 0}, "on_each_pair's_order": {"agree": 0, "disagree": 0, "too_close_to_tell": 6}}, "rev-vdW-DF2 against r²SCAN+rVV10": {"on_each_member's_sign": {"agree": 4, "disagree": 0}, "on_each_pair's_order": {"agree": 0, "disagree": 0, "too_close_to_tell": 6}, "mean_difference": 0.0075, "mean_absolute_difference_as_percent_of_the_mean_size": 5.1, "mean_absolute_difference_in_changes_between_members_as_percent_of_their_mean_size": null}, "RPBE-D3 against r²SCAN+rVV10": {"on_each_member's_sign": {"agree": 4, "disagree": 0}, "on_each_pair's_order": {"agree": 0, "disagree": 0, "too_close_to_tell": 6}, "mean_difference": -0.0075, "mean_absolute_difference_as_percent_of_the_mean_size": 5.1, "mean_absolute_difference_in_changes_between_members_as_percent_of_their_mean_size": null}, "HSE06-D3 against r²SCAN+rVV10": {"on_each_member's_sign": {"agree": 4, "disagree": 0}, "on_each_pair's_order": {"agree": 0, "disagree": 0, "too_close_to_tell": 6}, "mean_difference": -0.0225, "mean_absolute_difference_as_percent_of_the_mean_size": 15.3, "mean_absolute_difference_in_changes_between_members_as_percent_of_their_mean_size": null}, "ωB97M-V against r²SCAN+rVV10": {"on_each_member's_sign": {"agree": 4, "disagree": 0}, "on_each_pair's_order": {"agree": 0, "disagree": 0, "too_close_to_tell": 6}, "mean_difference": -0.0025, "mean_absolute_difference_as_percent_of_the_mean_size": 5.1, "mean_absolute_difference_in_changes_between_members_as_percent_of_their_mean_size": null}}}]}